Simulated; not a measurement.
{"series": "The midpoint of the slip by 1/6[1 1 -2] on (1 1 1) in fcc Au(1−x)Pd(x)", "what_changes": "the composition", "about": "These values are gathered from the members' own records, and the series may have further members that aren't given here. A pair of members is compared in the methods that have both. The methods disagree on it if two put it in opposite orders, each by more than any stated margin, and it's otherwise too close to tell if one is within that margin. Signs are counted likewise. A percentage is null where the mean size is within the margin. Agreement between methods doesn't show that they're right.", "quantities": [{"quantity": "the fault's energy, in mJ/m²", "methods_and_checks": ["r²SCAN relaxed a member in the DFT code, with plane waves and PAW, and any other functional is a single point on that structure, scaled to its own volume but for HSE06 and TASK. The energy of slip hasn't been checked against measurements."], "members": [{"member": "x = 0", "r2SCAN": 72.0, "PBEsol": 90.1, "RPBE": 62.4}, {"member": "x = 0.083", "note": "Its 3 quasirandom cells span 0.2 mJ/m².", "r2SCAN": 94.2, "PBEsol": 112.0, "RPBE": 81.4}, {"member": "x = 0.25", "note": "Its 3 quasirandom cells span 0.7 mJ/m².", "r2SCAN": 125.0, "PBEsol": 150.0, "RPBE": 108.0}, {"member": "x = 0.5", "note": "Its 3 quasirandom cells span 0.7 mJ/m².", "r2SCAN": 164.0, "PBEsol": 187.0, "RPBE": 142.0}], "agreement": {"margin": 3.0, "all methods": {"on_each_member's_sign": {"agree": 4, "disagree": 0}, "on_each_pair's_order": {"agree": 6, "disagree": 0}}, "PBEsol against r2SCAN": {"on_each_member's_sign": {"agree": 4, "disagree": 0}, "on_each_pair's_order": {"agree": 6, "disagree": 0}, "mean_difference": 21.0, "mean_absolute_difference_as_percent_of_the_mean_size": 18.4, "mean_absolute_difference_in_changes_between_members_as_percent_of_their_mean_size": 8.6}, "RPBE against r2SCAN": {"on_each_member's_sign": {"agree": 4, "disagree": 0}, "on_each_pair's_order": {"agree": 6, "disagree": 0}, "mean_difference": -15.3, "mean_absolute_difference_as_percent_of_the_mean_size": 13.5, "mean_absolute_difference_in_changes_between_members_as_percent_of_their_mean_size": 13.5}}}]}